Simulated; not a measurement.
{"series": "Single impacts of He on bare W(100), along the normal, aimed at point 15 of an evenly scattered sequence", "what_changes": "the impact's energy", "about": "These values are gathered from the members' own records, and the series may have further members that aren't given here. A pair of members is compared in the methods that have both. The methods disagree on it if two put it in opposite orders, each by more than any stated margin, and it's otherwise too close to tell if one is within that margin. Signs are counted likewise. A percentage is null where the mean size is within the margin. Agreement between methods doesn't show that they're right.", "quantities": [{"quantity": "the share of its energy that the projectile takes away, in %", "methods_and_checks": ["Each value is from one trajectory of a neutral atom into a slab at rest, by Born–Oppenheimer dynamics in VASP in the functional that is named. In r²SCAN this method passed our check against measured scattering and trapping of noble gases on Pt and W, which doesn't test damage or sputtering. The periodic cells are small, which can change what leaves and the damage. Such cells were tested against much larger ones with Ar, on a learned potential. Where either cell lost an atom off its top, both lost as many in about 70%. The counts of broken bonds differed by 28% of their mean. Bonds are judged by distance."], "members": [{"member": "8 eV", "note": "In r²SCAN: The He is reflected, and keeps 7.62 eV (95.2% of its energy). Nothing else leaves within 114 fs. No bond is left broken or new.", "r²SCAN": 95.2}, {"member": "15 eV", "note": "In r²SCAN: The He is reflected, and keeps 13.00 eV (86.7% of its energy). Nothing else leaves within 126 fs. No bond is left broken or new.", "r²SCAN": 86.7}, {"member": "25 eV", "note": "In r²SCAN: The He is still trapped at the end, and once relaxed lies 4.7 Å beneath the host's top, 1.91 Å from the nearest W. Nothing leaves within 422 fs. Once relaxed, the slab's remaining atoms are within 0.2 Å of their places, and no bond between them is broken or new. Its own record lists a doubt.", "r²SCAN": 0.0}]}, {"quantity": "the projectile's greatest depth beneath the host's highest atom, in Å", "methods_and_checks": ["Each value is from one trajectory of a neutral atom into a slab at rest, by Born–Oppenheimer dynamics in VASP in the functional that is named. In r²SCAN this method passed our check against measured scattering and trapping of noble gases on Pt and W, which doesn't test damage or sputtering."], "members": [{"member": "8 eV", "r²SCAN": -0.62}, {"member": "15 eV", "r²SCAN": 0.45}, {"member": "25 eV", "note": "Its own record lists a doubt.", "r²SCAN": 5.47}]}, {"quantity": "the greatest kinetic energy of any of the slab's atoms, in eV", "methods_and_checks": ["Each value is from one trajectory of a neutral atom into a slab at rest, by Born–Oppenheimer dynamics in VASP in the functional that is named. In r²SCAN this method passed our check against measured scattering and trapping of noble gases on Pt and W, which doesn't test damage or sputtering."], "members": [{"member": "8 eV", "r²SCAN": 0.24}, {"member": "15 eV", "r²SCAN": 0.53}, {"member": "25 eV", "note": "Its own record lists a doubt.", "r²SCAN": 1.73}]}, {"quantity": "the potential energy at the step with the greatest force on the projectile, in eV", "methods_and_checks": ["Single points in VASP on structures from one r²SCAN trajectory for each member, counted from the slab at rest and the projectile far away. All the methods share those structures, and what an impact leaves is partly chance, so their agreement doesn't make a jump between members a trend. No such energy has been checked against a measurement."], "members": [{"member": "8 eV", "r²SCAN": 4.87, "r²SCAN+rVV10": 4.83, "PBEsol": 4.57, "RPBE": 5.2}, {"member": "15 eV", "r²SCAN": 10.68, "r²SCAN+rVV10": 10.63, "PBEsol": 10.18, "RPBE": 11.16}, {"member": "25 eV", "note": "Its own record lists a doubt.", "r²SCAN": 21.93, "r²SCAN+rVV10": 21.87, "PBEsol": 21.34, "RPBE": 22.4}], "agreement": {"margin": 0.2, "all methods": {"on_each_member's_sign": {"agree": 3, "disagree": 0}, "on_each_pair's_order": {"agree": 3, "disagree": 0}}, "r²SCAN+rVV10 against r²SCAN": {"on_each_member's_sign": {"agree": 3, "disagree": 0}, "on_each_pair's_order": {"agree": 3, "disagree": 0}, "mean_difference": -0.05, "mean_absolute_difference_as_percent_of_the_mean_size": 0.4, "mean_absolute_difference_in_changes_between_members_as_percent_of_their_mean_size": 0.1}, "PBEsol against r²SCAN": {"on_each_member's_sign": {"agree": 3, "disagree": 0}, "on_each_pair's_order": {"agree": 3, "disagree": 0}, "mean_difference": -0.463, "mean_absolute_difference_as_percent_of_the_mean_size": 3.7, "mean_absolute_difference_in_changes_between_members_as_percent_of_their_mean_size": 1.7}, "RPBE against r²SCAN": {"on_each_member's_sign": {"agree": 3, "disagree": 0}, "on_each_pair's_order": {"agree": 3, "disagree": 0}, "mean_difference": 0.427, "mean_absolute_difference_as_percent_of_the_mean_size": 3.4, "mean_absolute_difference_in_changes_between_members_as_percent_of_their_mean_size": 0.9}}}]}